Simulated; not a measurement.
{"material": "Cmc2₁ Si₂N₂O(110) on F-43m AlP(110)", "family": "junctions of semiconductors and insulators", "design": {"substrate": "AlP", "film": "Si2N2O", "fit": 1}, "method": "One abrupt interface between two stoichiometric slabs in vacuum, at 0 K, with the film strained to the substrate. Indices are on the axes of each space group's standard setting. Each crystal was relaxed beforehand in r²SCAN+rVV10 in VASP. The learned potential PET-MAD ranked its faces and endings, and with D3 chose the arrangement, and but for magnetic metals and some other magnets set the film's thinning and inner displacements and each slab's far face, which DFT holds as they are. r²SCAN+rVV10 in our DFT code (PAW, 480 eV, dipole correction) relaxed up to 6 Å on each side of the interface, and the same atoms of each slab alone, for up to three pairs of endings. The values are those of the pair with the highest work of separation less the cost of its two cuts, which is the potential's less what the bare slabs gain in DFT. Band edges are those of the unstrained bulk crystals in HSE06, plus any spin–orbit shift from r²SCAN in VASP, lined up by the atoms' potentials in each slab's middle, and followed to the interface along any field there.", "check_against_measurements": {"summary": "The valence offsets were compared with published measurements on 103 pairs, whatever face was measured, and the conduction offsets on 40, many of them derived from measured gaps. They were 0.91 and 0.93 eV off (root mean square). Half of the valence offsets were within 0.38 eV, but 19 missed by over 1 eV, and the worst by 3.9 eV. Sorted afterwards, those with a face that is said to be made neutral by a partly filled plane, or with a warning of a field, did no better than predicting no change, and those with a gap of over 6 eV were about 1.2 eV off. The work and the dipole are unchecked. About a fifth of the library was added after this comparison: most of its magnets, ordered alloys and semimetals, every crystal of over 24 atoms, and those with Pr, Nd or a noble gas.", "properties": {"valence offset": {"bar": "missed, with a mean error in a change of 0.92 eV, against a bar of 0.35 and 1.76 for predicting no change", "least_change_taken_as_resolved": "0.95 eV"}, "conduction offset": {"bar": "missed, with a mean error in a change of 0.70 eV, against a bar of 0.35 and 1.42 for predicting no change", "least_change_taken_as_resolved": "0.95 eV"}}}, "known_limit": "Our DFT code often warns that a k-mesh, which is shifted off Γ, lacks the crystal's symmetry. For 107 bulk crystals with that warning, the HSE06 gaps were within 0.1 eV of VASP's. Its effect on the slabs is untested.", "warnings": ["Nothing tests how far the two crystals would react in time, or whether this interface could be grown. Other faces, endings or oxygen contents can give very different values."], "substrate": {"formula": "AlP", "space_group": "F-43m", "lattice_lengths_A": [5.464, 5.464, 5.464], "face": "(110)", "cells_in_the_ending": 1, "outer_planes_before_relaxing": "AlP, AlP at 1.9 Å", "on_the_relaxed_bare_face": "each element's outermost atom lies at a depth of 0.0 Å for P and 0.6 Å for Al", "hse06_gap_eV": 2.27, "r2scan_rvv10_gap_without_spin_orbit_coupling_eV": 1.86, "spin_orbit_coupling_included": false, "bare_ionisation_energy_eV": 6.29, "bare_electron_affinity_eV": 4.03}, "film": {"formula": "Si2N2O", "space_group": "Cmc2_1", "lattice_lengths_A": [8.874, 5.489, 4.849], "face": "(110)", "cells_in_the_ending": 1, "outer_planes_before_relaxing": "SiN, O at 0.6 Å, N at 1.2 Å, Si₂ at 1.6 Å", "on_the_relaxed_bare_face": "each element's outermost atom lies at a depth of 0.0 Å for N, 0.4 Å for Si and 0.6 Å for O", "note": "The lattice lengths are the unstrained crystal's, and the bare levels the strained film's.", "hse06_gap_eV": 6.65, "r2scan_rvv10_gap_without_spin_orbit_coupling_eV": 5.54, "spin_orbit_coupling_included": false, "bare_ionisation_energy_eV": 7.97, "bare_electron_affinity_eV": 1.31}, "fit": "4 cells of Si₂N₂O(110) on 5 of AlP(110), with [1-10] along [001], in 105.5 Å² and 260 atoms; the film is strained by +4.7% and −0.4% in the plane and −1.9% along its normal", "values": {"valence_offset_eV": -1.33, "conduction_offset_eV": 3.06, "work_of_separation_J_per_m2": 1.35, "shortest_distance_across_A": 1.84, "interface_dipole_eV": 0.35, "alignment": "straddling (type I), with the lower conduction edge in AlP and the higher valence edge in AlP"}, "standard_errors": {}, "definitions": {"valence_offset_eV": "The film's valence edge less the substrate's.", "conduction_offset_eV": "The film's conduction edge less the substrate's.", "work_of_separation_J_per_m2": "The energy to part the interface into two relaxed slabs, with the film still strained.", "shortest_distance_across_A": "The shortest distance between an atom of the substrate and one of the film.", "interface_dipole_eV": "How far joining raises the film's levels against the substrate's, from where a common vacuum level puts them."}, "search": ["the learned potential PET-MAD, with D3's dispersion, relaxed 32 placings, and has a work of separation of 1.28 J/m² for this one", "AlP ends, before relaxing and in one cell of its face, in AlP, AlP at 1.9 Å", "Si₂N₂O ends, before relaxing and in one cell of its face, in SiN, O at 0.6 Å, N at 1.2 Å, Si₂ at 1.6 Å"], "other_endings": [], "bonding": "shortest distance across 1.84 Å (N–Al, the film's atom first); contacts within 1.17 times their covalent radii and 0.7 Å of both atoms' shortest: N–Al 3.8 per nm² at 1.84–1.90 Å, Si–P 3.8 per nm² at 2.23–2.33 Å", "structure": {"cell_A": [[0.0, 5.464, 0.0], [-19.317, 0.0, 0.0], [0.0, 0.0, 50.4]], "symbols": "Al P Al P Al P Al P Al P Al P Al P Al P Al P Al P Al P Al P Al P Al P Al P Al P Al P Al P Al P Al P Al P Al P Al P Al P Al P Al P Al P Al P Al P Al P Al P Al P Al P Al P Al P Al P Al P Al P Al P Al P Al P Al P Al P Al P Al P Al P Al P Al P Al P Al P N Si O N Si Si N O Si N N Si O N Si Si N O Si N N Si O N Si Si N O Si N N Si O N Si Si N O Si N N Si O N Si Si N O Si N N Si O N Si Si N O Si N N Si O N Si Si N O Si N N Si O N Si Si N O Si N N Si O N Si Si N O Si N N Si O N Si Si N O Si N N Si O N Si Si N O Si N N Si O N Si Si N O Si N N Si O N Si Si N O Si N N Si O N Si Si N O Si N N Si O N Si Si N O Si N N Si O N Si Si N O Si N", "substrate_atoms": 100, "positions_from_the_learned_potential_A": [[-13.53, 2.33, 7.68], [-15.46, 1.22, 7.07], [-15.45, 0.0, 9.1], [-13.52, 4.1, 9.19], [-13.52, 2.72, 11.13], [-15.45, 1.34, 11.09], [-15.45, 0.0, 13.03], [-13.52, 4.1, 13.03], [-13.52, 2.73, 14.97], [-15.45, 1.37, 14.97], [-15.45, 0.0, 16.9], [-13.52, 4.1, 16.9], [-13.52, 2.73, 18.83], [-15.45, 1.37, 18.83], [-15.44, 5.35, 20.56], [-13.49, 4.08, 20.71], [-13.63, 2.57, 22.48], [-15.55, 1.31, 22.35], [-15.76, 4.97, 23.68], [-13.89, 3.93, 24.32], [-9.66, 2.33, 7.68], [-11.6, 1.22, 7.07], [-11.59, 0.0, 9.1], [-9.66, 4.1, 9.19], [-9.66, 2.72, 11.13], [-11.59, 1.34, 11.09], [-11.59, 0.0, 13.03], [-9.66, 4.1, 13.03], [-9.66, 2.73, 14.97], [-11.59, 1.37, 14.97], [-11.59, 0.0, 16.9], [-9.66, 4.1, 16.9], [-9.66, 2.73, 18.83], [-11.59, 1.37, 18.83], [-11.58, 0.01, 20.8], [-9.66, 4.09, 20.82], [-9.8, 2.71, 22.78], [-11.73, 1.34, 22.79], [-12.15, 5.34, 24.7], [-10.04, 4.37, 24.45], [-5.8, 2.33, 7.68], [-7.73, 1.22, 7.07], [-7.73, 0.0, 9.1], [-5.8, 4.1, 9.19], [-5.79, 2.72, 11.13], [-7.73, 1.34, 11.09], [-7.73, 0.0, 13.03], [-5.8, 4.1, 13.03], [-5.8, 2.73, 14.97], [-7.73, 1.37, 14.97], [-7.73, 0.0, 16.9], [-5.8, 4.1, 16.9], [-5.8, 2.73, 18.83], [-7.73, 1.37, 18.83], [-7.73, 0.05, 20.87], [-5.78, 4.11, 20.85], [-5.75, 2.74, 22.83], [-7.78, 1.47, 22.87], [-7.87, 5.37, 24.71], [-5.72, 4.41, 24.51], [-1.94, 2.33, 7.68], [-3.87, 1.22, 7.07], [-3.86, 0.0, 9.1], [-1.93, 4.1, 9.19], [-1.93, 2.72, 11.13], [-3.86, 1.34, 11.09], [-3.86, 0.0, 13.03], [-1.93, 4.1, 13.03], [-1.93, 2.73, 14.97], [-3.86, 1.37, 14.97], [-3.86, 0.0, 16.9], [-1.93, 4.1, 16.9], [-1.93, 2.73, 18.83], [-3.86, 1.37, 18.83], [-3.84, 0.05, 20.86], [-1.94, 4.07, 20.82], [-1.73, 2.75, 22.82], [-3.73, 1.48, 22.86], [-3.5, 5.4, 24.68], [-1.44, 4.32, 24.59], [-17.39, 2.33, 7.68], [-0.0, 1.22, 7.07], [-0.0, 0.0, 9.1], [-17.39, 4.1, 9.19], [-17.38, 2.72, 11.13], [-19.32, 1.34, 11.09], [0.0, 0.0, 13.03], [-17.39, 4.1, 13.03], [-17.39, 2.73, 14.97], [0.0, 1.37, 14.97], [0.0, 0.0, 16.9], [-17.39, 4.1, 16.9], [-17.39, 2.73, 18.83], [0.0, 1.37, 18.83], [-0.05, 5.46, 20.73], [-17.42, 4.15, 20.61], [-17.41, 2.69, 22.38], [-19.2, 1.3, 22.67], [-18.63, 5.34, 24.49], [-17.24, 3.54, 24.47], [-1.0, 0.62, 43.33], [-2.48, 1.02, 42.87], [-3.02, 2.53, 42.76], [-3.42, 5.25, 42.19], [-5.11, 0.04, 41.93], [-2.67, 3.76, 41.69], [-0.99, 3.98, 41.38], [-0.45, 1.23, 40.77], [-5.08, 2.79, 40.31], [-3.41, 3.23, 40.23], [-1.0, 2.95, 38.77], [-2.66, 3.36, 38.69], [-2.87, 4.9, 38.16], [-3.4, 2.18, 37.65], [-5.08, 2.43, 37.3], [-2.67, 0.69, 37.13], [-0.99, 0.94, 36.78], [-0.46, 3.68, 36.26], [-5.08, 5.22, 35.74], [-3.42, 0.2, 35.66], [-1.0, 5.36, 34.2], [-2.66, 0.33, 34.12], [-2.87, 1.87, 33.59], [-3.4, 4.61, 33.07], [-5.08, 4.87, 32.73], [-2.67, 3.13, 32.55], [-0.99, 3.38, 32.21], [-0.46, 0.66, 31.68], [-5.08, 2.2, 31.19], [-3.42, 2.62, 31.1], [-1.02, 2.27, 29.63], [-2.69, 2.7, 29.55], [-2.99, 4.18, 28.95], [-3.46, 1.49, 28.59], [-5.11, 1.73, 28.23], [-2.8, 0.02, 27.97], [-1.14, 0.23, 27.7], [-0.47, 2.94, 27.16], [-5.16, 4.49, 26.68], [-3.61, 5.15, 26.51], [-5.83, 0.62, 43.33], [-7.31, 1.02, 42.87], [-7.85, 2.53, 42.76], [-8.25, 5.25, 42.19], [-9.94, 0.04, 41.93], [-7.5, 3.76, 41.69], [-5.82, 3.98, 41.38], [-5.27, 1.23, 40.77], [-9.91, 2.79, 40.31], [-8.24, 3.23, 40.23], [-5.83, 2.95, 38.77], [-7.49, 3.36, 38.69], [-7.7, 4.9, 38.16], [-8.23, 2.18, 37.65], [-9.91, 2.43, 37.3], [-7.49, 0.69, 37.13], [-5.82, 0.94, 36.78], [-5.29, 3.68, 36.26], [-9.91, 5.22, 35.74], [-8.25, 0.2, 35.66], [-5.83, 5.36, 34.2], [-7.49, 0.33, 34.12], [-7.7, 1.87, 33.59], [-8.23, 4.61, 33.07], [-9.91, 4.87, 32.73], [-7.49, 3.13, 32.55], [-5.82, 3.38, 32.21], [-5.29, 0.66, 31.68], [-9.91, 2.19, 31.18], [-8.26, 2.63, 31.1], [-5.86, 2.3, 29.67], [-7.5, 2.74, 29.58], [-7.77, 4.25, 29.03], [-8.22, 1.53, 28.58], [-9.87, 1.75, 28.21], [-7.51, 0.06, 28.02], [-5.85, 0.25, 27.72], [-5.34, 2.97, 27.2], [-9.77, 4.51, 26.65], [-8.2, 5.13, 26.53], [-10.66, 0.62, 43.33], [-12.14, 1.02, 42.87], [-12.68, 2.53, 42.76], [-13.08, 5.25, 42.19], [-14.77, 0.04, 41.93], [-12.33, 3.76, 41.69], [-10.65, 3.98, 41.38], [-10.1, 1.23, 40.77], [-14.74, 2.79, 40.31], [-13.07, 3.23, 40.23], [-10.66, 2.95, 38.77], [-12.32, 3.36, 38.69], [-12.53, 4.9, 38.16], [-13.06, 2.18, 37.65], [-14.73, 2.43, 37.3], [-12.32, 0.69, 37.13], [-10.65, 0.94, 36.78], [-10.11, 3.68, 36.26], [-14.73, 5.22, 35.74], [-13.08, 0.2, 35.66], [-10.66, 5.36, 34.2], [-12.32, 0.33, 34.12], [-12.53, 1.87, 33.59], [-13.06, 4.61, 33.07], [-14.73, 4.87, 32.73], [-12.32, 3.13, 32.55], [-10.65, 3.38, 32.21], [-10.11, 0.66, 31.68], [-14.75, 2.19, 31.13], [-13.09, 2.64, 31.08], [-10.68, 2.27, 29.65], [-12.33, 2.72, 29.54], [-12.51, 4.24, 28.94], [-13.06, 1.5, 28.54], [-14.71, 1.74, 28.08], [-12.24, 0.07, 27.97], [-10.56, 0.27, 27.64], [-10.07, 3.01, 27.21], [-14.47, 4.53, 26.48], [-12.9, 5.23, 26.45], [-15.48, 0.62, 43.33], [-16.97, 1.02, 42.87], [-17.51, 2.53, 42.76], [-17.91, 5.25, 42.19], [-0.28, 0.04, 41.93], [-17.16, 3.76, 41.69], [-15.48, 3.98, 41.38], [-14.93, 1.23, 40.77], [-0.25, 2.79, 40.31], [-17.9, 3.23, 40.23], [-15.49, 2.95, 38.77], [-17.15, 3.36, 38.69], [-17.36, 4.9, 38.16], [-17.89, 2.18, 37.65], [-0.25, 2.43, 37.3], [-17.15, 0.69, 37.13], [-15.48, 0.94, 36.78], [-14.94, 3.68, 36.26], [-0.25, 5.22, 35.74], [-17.91, 0.2, 35.66], [-15.49, 5.36, 34.2], [-17.15, 0.33, 34.12], [-17.36, 1.87, 33.59], [-17.89, 4.61, 33.07], [-0.25, 4.87, 32.73], [-17.15, 3.13, 32.55], [-15.48, 3.38, 32.21], [-14.94, 0.66, 31.68], [-0.24, 2.2, 31.15], [-17.9, 2.67, 31.03], [-15.5, 2.22, 29.56], [-17.16, 2.69, 29.44], [-17.31, 4.15, 28.68], [-17.91, 1.43, 28.49], [-0.28, 1.67, 28.18], [-17.22, 0.03, 27.69], [-15.49, 0.31, 27.3], [-14.8, 3.09, 27.15], [-0.45, 4.48, 26.67], [-18.29, 5.29, 26.36]], "relaxed_positions_A": [[-13.53, 2.33, 7.68], [-15.46, 1.22, 7.07], [-15.45, 0.0, 9.1], [-13.52, 4.1, 9.19], [-13.52, 2.72, 11.13], [-15.45, 1.34, 11.09], [-15.45, 0.0, 13.03], [-13.52, 4.1, 13.03], [-13.52, 2.73, 14.97], [-15.45, 1.37, 14.97], [-15.45, 0.0, 16.9], [-13.52, 4.1, 16.9], [-13.52, 2.73, 18.83], [-15.45, 1.37, 18.83], [-15.44, 5.35, 20.57], [-13.49, 4.09, 20.71], [-13.62, 2.57, 22.48], [-15.55, 1.32, 22.36], [-15.75, 4.98, 23.68], [-13.88, 3.93, 24.33], [-9.66, 2.33, 7.68], [-11.6, 1.22, 7.07], [-11.59, 0.0, 9.1], [-9.66, 4.1, 9.19], [-9.66, 2.72, 11.13], [-11.59, 1.34, 11.09], [-11.59, 0.0, 13.03], [-9.66, 4.1, 13.03], [-9.66, 2.73, 14.97], [-11.59, 1.37, 14.97], [-11.59, 0.0, 16.9], [-9.66, 4.1, 16.9], [-9.66, 2.73, 18.83], [-11.59, 1.37, 18.83], [-11.57, 0.01, 20.81], [-9.66, 4.09, 20.82], [-9.8, 2.72, 22.78], [-11.72, 1.33, 22.81], [-12.16, 5.35, 24.72], [-10.04, 4.38, 24.45], [-5.8, 2.33, 7.68], [-7.73, 1.22, 7.07], [-7.73, 0.0, 9.1], [-5.8, 4.1, 9.19], [-5.79, 2.72, 11.13], [-7.73, 1.34, 11.09], [-7.73, 0.0, 13.03], [-5.8, 4.1, 13.03], [-5.8, 2.73, 14.97], [-7.73, 1.37, 14.97], [-7.73, 0.0, 16.9], [-5.8, 4.1, 16.9], [-5.8, 2.73, 18.83], [-7.73, 1.37, 18.83], [-7.73, 0.05, 20.88], [-5.78, 4.11, 20.85], [-5.75, 2.75, 22.85], [-7.77, 1.46, 22.88], [-7.88, 5.39, 24.73], [-5.72, 4.44, 24.52], [-1.94, 2.33, 7.68], [-3.87, 1.22, 7.07], [-3.86, 0.0, 9.1], [-1.93, 4.1, 9.19], [-1.93, 2.72, 11.13], [-3.86, 1.34, 11.09], [-3.86, 0.0, 13.03], [-1.93, 4.1, 13.03], [-1.93, 2.73, 14.97], [-3.86, 1.37, 14.97], [-3.86, 0.0, 16.9], [-1.93, 4.1, 16.9], [-1.93, 2.73, 18.83], [-3.86, 1.37, 18.83], [-3.84, 0.05, 20.87], [-1.94, 4.07, 20.82], [-1.73, 2.76, 22.83], [-3.73, 1.48, 22.87], [-3.5, 5.42, 24.7], [-1.43, 4.33, 24.59], [-17.39, 2.33, 7.68], [-0.0, 1.22, 7.07], [-0.0, 0.0, 9.1], [-17.39, 4.1, 9.19], [-17.38, 2.72, 11.13], [-19.32, 1.34, 11.09], [0.0, 0.0, 13.03], [-17.39, 4.1, 13.03], [-17.39, 2.73, 14.97], [0.0, 1.37, 14.97], [0.0, 0.0, 16.9], [-17.39, 4.1, 16.9], [-17.39, 2.73, 18.83], [0.0, 1.37, 18.83], [-0.06, 5.47, 20.74], [-17.43, 4.16, 20.61], [-17.41, 2.7, 22.38], [-19.2, 1.31, 22.68], [-18.61, 5.34, 24.51], [-17.21, 3.53, 24.49], [-1.0, 0.6, 43.34], [-2.49, 1.0, 42.88], [-3.03, 2.51, 42.77], [-3.43, 5.24, 42.21], [-5.12, 0.03, 41.95], [-2.68, 3.75, 41.7], [-1.0, 3.96, 41.39], [-0.45, 1.22, 40.79], [-5.09, 2.78, 40.33], [-3.42, 3.22, 40.24], [-1.01, 2.93, 38.78], [-2.67, 3.35, 38.7], [-2.88, 4.89, 38.18], [-3.41, 2.16, 37.66], [-5.08, 2.42, 37.32], [-2.67, 0.68, 37.14], [-1.0, 0.93, 36.8], [-0.46, 3.67, 36.28], [-5.08, 5.21, 35.75], [-3.43, 0.18, 35.67], [-1.01, 5.35, 34.21], [-2.67, 0.32, 34.13], [-2.88, 1.86, 33.6], [-3.41, 4.6, 33.08], [-5.08, 4.86, 32.74], [-2.67, 3.12, 32.56], [-1.0, 3.37, 32.22], [-0.46, 0.64, 31.7], [-5.08, 2.18, 31.2], [-3.43, 2.61, 31.11], [-1.03, 2.27, 29.64], [-2.69, 2.69, 29.56], [-3.01, 4.18, 28.97], [-3.46, 1.49, 28.59], [-5.12, 1.73, 28.24], [-2.81, 0.02, 27.99], [-1.14, 0.22, 27.71], [-0.49, 2.92, 27.16], [-5.16, 4.49, 26.69], [-3.61, 5.14, 26.52], [-5.83, 0.6, 43.34], [-7.32, 1.0, 42.88], [-7.86, 2.51, 42.77], [-8.25, 5.24, 42.21], [-9.95, 0.03, 41.95], [-7.5, 3.75, 41.7], [-5.83, 3.96, 41.39], [-5.28, 1.22, 40.79], [-9.91, 2.78, 40.33], [-8.25, 3.22, 40.24], [-5.84, 2.93, 38.78], [-7.5, 3.35, 38.7], [-7.71, 4.89, 38.18], [-8.24, 2.16, 37.66], [-9.91, 2.42, 37.32], [-7.5, 0.68, 37.14], [-5.83, 0.93, 36.8], [-5.29, 3.67, 36.28], [-9.91, 5.21, 35.75], [-8.25, 0.18, 35.67], [-5.84, 5.35, 34.21], [-7.5, 0.32, 34.13], [-7.71, 1.86, 33.6], [-8.24, 4.6, 33.08], [-9.91, 4.86, 32.74], [-7.5, 3.12, 32.56], [-5.83, 3.37, 32.22], [-5.29, 0.64, 31.7], [-9.92, 2.18, 31.19], [-8.27, 2.62, 31.11], [-5.86, 2.3, 29.68], [-7.51, 2.74, 29.59], [-7.79, 4.25, 29.04], [-8.22, 1.54, 28.58], [-9.88, 1.75, 28.22], [-7.51, 0.06, 28.04], [-5.85, 0.24, 27.74], [-5.36, 2.95, 27.18], [-9.77, 4.5, 26.66], [-8.19, 5.12, 26.54], [-10.66, 0.6, 43.34], [-12.15, 1.0, 42.88], [-12.69, 2.51, 42.77], [-13.08, 5.24, 42.21], [-14.78, 0.03, 41.95], [-12.33, 3.75, 41.7], [-10.65, 3.96, 41.39], [-10.11, 1.22, 40.79], [-14.74, 2.78, 40.33], [-13.08, 3.22, 40.24], [-10.66, 2.93, 38.78], [-12.32, 3.35, 38.7], [-12.54, 4.89, 38.18], [-13.07, 2.16, 37.66], [-14.74, 2.42, 37.32], [-12.33, 0.68, 37.14], [-10.66, 0.93, 36.8], [-10.12, 3.67, 36.28], [-14.74, 5.21, 35.75], [-13.08, 0.18, 35.67], [-10.67, 5.35, 34.21], [-12.33, 0.32, 34.13], [-12.54, 1.86, 33.6], [-13.07, 4.6, 33.08], [-14.74, 4.86, 32.74], [-12.33, 3.12, 32.56], [-10.66, 3.37, 32.22], [-10.12, 0.64, 31.7], [-14.76, 2.18, 31.15], [-13.1, 2.63, 31.09], [-10.68, 2.27, 29.65], [-12.33, 2.72, 29.55], [-12.53, 4.24, 28.95], [-13.06, 1.5, 28.54], [-14.72, 1.74, 28.09], [-12.24, 0.07, 27.99], [-10.56, 0.26, 27.65], [-10.09, 3.0, 27.19], [-14.46, 4.52, 26.5], [-12.9, 5.24, 26.46], [-15.49, 0.6, 43.34], [-16.97, 1.0, 42.88], [-17.51, 2.51, 42.77], [-17.91, 5.24, 42.21], [-0.29, 0.03, 41.95], [-17.16, 3.75, 41.7], [-15.48, 3.96, 41.39], [-14.94, 1.22, 40.79], [-0.26, 2.78, 40.33], [-17.91, 3.22, 40.24], [-15.49, 2.93, 38.78], [-17.15, 3.35, 38.7], [-17.37, 4.89, 38.18], [-17.9, 2.16, 37.66], [-0.25, 2.42, 37.32], [-17.16, 0.68, 37.14], [-15.49, 0.93, 36.8], [-14.95, 3.67, 36.28], [-0.25, 5.21, 35.75], [-17.91, 0.18, 35.67], [-15.5, 5.35, 34.21], [-17.16, 0.32, 34.13], [-17.37, 1.86, 33.6], [-17.9, 4.6, 33.08], [-0.25, 4.86, 32.74], [-17.16, 3.12, 32.56], [-15.49, 3.37, 32.22], [-14.95, 0.64, 31.7], [-0.25, 2.19, 31.17], [-17.9, 2.66, 31.04], [-15.5, 2.22, 29.57], [-17.16, 2.68, 29.46], [-17.33, 4.15, 28.71], [-17.91, 1.43, 28.5], [-0.29, 1.66, 28.19], [-17.22, 0.01, 27.72], [-15.49, 0.29, 27.32], [-14.82, 3.07, 27.14], [-0.45, 4.47, 26.68], [-18.27, 5.25, 26.37]], "largest_force_eV_per_A": 0.064}, "run_times": ["structure search with the learned potential PET-MAD and D3 (260 atoms): 811 s on 16 vCPUs (AMD EPYC).", "r²SCAN+rVV10 potentials and edges of a bulk crystal in our DFT code, 2 runs (2 to 10 atoms): 12 s each on 16 vCPUs (AMD EPYC).", "HSE06 band edges of a bulk crystal in our DFT code, 2 runs (2 to 10 atoms): 4 to 7 s each on 16 vCPUs (AMD EPYC).", "r²SCAN+rVV10 relaxation of a slab in our DFT code, 3 runs (100 to 260 atoms): 70 to 1,101 s each on 16 vCPUs (Intel Xeon).", "r²SCAN+rVV10 single point of a slab in our DFT code, 3 runs (100 to 260 atoms): 73 to 243 s each on 16 vCPUs (AMD EPYC, Intel Xeon)."]}